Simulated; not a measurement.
{"series": "Local modes of Sn_Si–H_i in α-quartz SiO₂, by charge", "what_changes": "the charge", "about": "These values are gathered from the members' own records, and the series may have further members that aren't given here. A pair of members is compared in the methods that have both. The methods disagree on it if two put it in opposite orders, each by more than any stated margin, and it's otherwise too close to tell if one is within that margin. Signs are counted likewise. A percentage is null where the mean size is within the margin. Agreement between methods doesn't show that they're right.", "quantities": [{"quantity": "the harmonic wavenumber of the highest local vibrational mode of the defect's light atoms and their neighbours, in cm⁻¹", "methods_and_checks": ["Plane-wave PAW DFT in VASP, by finite displacements, in cells of 64 to 224 sites. Each method relaxes the defect itself, on one fixed lattice. A mode counts as local only outside the host's phonon bands, so a defect with none may still vibrate faster than one whose mode lies in a gap between them. Another method's value is for the mode that is highest in r²SCAN, though it may not be that method's own highest. It's r²SCAN's value times their ratio, which may be from a smaller cell or fewer k-points. A small v is a vacancy. For modes of H, r²SCAN passed a check against 43 measured lines, mostly stretches, in Si, Ge, III–V and II–VI compounds and oxides. Taking the anharmonic fundamental where one is given, it was 3.3% off on average and 12% at worst, and its changes between defects in one host were 15% off, with the right sign in all 61 that were over 3%. Ten of those stretches have only a harmonic value, which was 5% too high on average. With the same anharmonic shifts, HSE06 was about 4% off (mostly too high), PBEsol 6% (mostly too low) and RPBE 3%."], "members": [{"member": "-1", "note": "In r²SCAN it lies 159% above the host's phonon bands. The light atom with the largest share is H (93%), which is nearest to O at 0.99 Å.", "r²SCAN": 3175.0, "HSE06": 3259.0, "PBEsol": 2918.0, "RPBE": 3072.0}, {"member": "+1", "note": "In r²SCAN it lies 171% above the host's phonon bands. The light atom with the largest share is H (94%), which is nearest to O at 0.99 Å.", "r²SCAN": 3316.0, "HSE06": 3391.0, "PBEsol": 3020.0, "RPBE": 3269.0}], "agreement": {"margin": 10.0, "all methods": {"on_each_member's_sign": {"agree": 2, "disagree": 0}, "on_each_pair's_order": {"agree": 1, "disagree": 0}}, "HSE06 against r²SCAN": {"on_each_member's_sign": {"agree": 2, "disagree": 0}, "on_each_pair's_order": {"agree": 1, "disagree": 0}, "mean_difference": 79.5, "mean_absolute_difference_as_percent_of_the_mean_size": 2.4, "mean_absolute_difference_in_changes_between_members_as_percent_of_their_mean_size": 6.4}, "PBEsol against r²SCAN": {"on_each_member's_sign": {"agree": 2, "disagree": 0}, "on_each_pair's_order": {"agree": 1, "disagree": 0}, "mean_difference": -276.0, "mean_absolute_difference_as_percent_of_the_mean_size": 8.5, "mean_absolute_difference_in_changes_between_members_as_percent_of_their_mean_size": 27.7}, "RPBE against r²SCAN": {"on_each_member's_sign": {"agree": 2, "disagree": 0}, "on_each_pair's_order": {"agree": 1, "disagree": 0}, "mean_difference": -75.0, "mean_absolute_difference_as_percent_of_the_mean_size": 2.3, "mean_absolute_difference_in_changes_between_members_as_percent_of_their_mean_size": 39.7}}}]}